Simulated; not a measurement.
{"series": "Thermal ALD from Ti(N(CH3)2)3Cp and SiHCl3 and then H2", "what_changes": "the film or its face", "about": "These values are gathered from the members' own records, and the series may have further members that aren't given here. A pair of members is compared in the methods that have both. The methods disagree on it if two put it in opposite orders, each by more than any stated margin, and it's otherwise too close to tell if one is within that margin. Signs are counted likewise. A percentage is null where the mean size is within the margin. Agreement between methods doesn't show that they're right.", "quantities": [{"quantity": "the lowest temperature at which one dose of the precursor by itself leaves a C atom a nm² in broken ligands, in K", "methods_and_checks": ["Our own mean-field simulations of thermal ALD on one face of the film, every 25 °C from 50 to 650 °C, with rate constants from plane-wave DFT: rev-vdW-DF2's structures and vibrations, and each functional's single points. Doses are 10 Pa of the precursor for 2 s and 100 Pa of each co-reactant for 10 s. optB88-vdW is close kin to rev-vdW-DF2, and RPBE has no dispersion, which can give a molecule a false barrier to landing. The model has only the film's own surface and buries free carbon only where a quantity says so, so it can miss the decomposition that ends a real window. It assumes that by-products never return, so that an uphill cycle can run, that a dose of Si or B limits itself, and that just one layer of a compound film can react in a cycle, and mixes freely. It also assumes that H and a co-reactant's own species don't crowd the precursor's, though in DFT's layers they do. Many windows rest on that, so a note gives rev-vdW-DF2's value with shared crowding where it differs. Each cycle has its own list of steps, whose choice can change a carbon-bearing precursor's growth hundreds of times, and decide whether there is any. A full layer can jam, since a step's products need their whole size in it, which can give a false lack of growth. Growth can be very sensitive to those sizes: making one residue 7% smaller cut one cycle's a hundredfold, and giving fragments that differ only in H their own sizes, in place of one, moved some onsets by over 200 K, in several functionals alike. Growth counts as the film's where it's near its composition, the precursor doesn't go on depositing with its residues, and no one foreign solid stays favoured, with over one atom a nm² of its foreign elements on the face, through all the doses (in unlimited growth, the precursor's) of the last cycle, or of most of the last ones where they swing. One usually is after some dose, so a real film may be impure. Growth doesn't count as self-limited where a longer dose of the precursor, or of a co-reactant with Al or Zn, was found to raise the deposit steeply, to several layers. All four functionals put every checked deposition from a halide, a carbonyl or RuO4 too far uphill, by about half of its enthalpy's mean size, so a lack of growth, or etching, may be false even where they agree. This model missed our pass mark against published processes (70% of each outcome right, and temperatures within 50 K, better than guessing their median and 75% in order). So did an earlier version, whose cases guided its changes. It ran at its own doses, on flat faces, and is fitted to no case, but wasn't built blind to any. Growth counted, self-limited or not, at any temperature that the paper tried, unless one foreign solid stayed favoured. The figures are rev-vdW-DF2's. Its new cases are too few for a pass. Of 6 processes that grew the metal, it grew it in 3, but all of those are just old cases with one more dose. In 6 that grew an oxide or a nitride, it grew no metal, but nothing else either. For 7 precursors, its temperatures of decomposition were a mean 219 K from the published ones (42% of the absolute temperature; +162 K with its sign), or 120 K (23%; +40 K) if their carbon can become graphite, against 85 K for guessing their median. Many of the published ones are only upper bounds, and one is disputed. On the old cases, which are no test of the changes, it grew the metal in 19 of the 24 that did (RPBE in 4, and rev-vdW-DF2 in 2 if every adsorbate crowds every other), and wrongly in 3 of the 11 that didn't. It was off by 78 K (16%; +58 K) in 18 lowest reported temperatures of growth, against 47 K for guessing, and by 267 K (50%; +255 K) in 8 of decomposition, or 126 K (24%; +37 K) with graphite, against 86 K. Temperatures outside 50 to 650 °C count as those ends, and without graphite 9 of the 15 precursors didn't decompose below 650 °C. Most of the processes that grew the metal burn the ligands of Ru, Rh or Ir, and none confirms the model's growth from a chloride, or of a silicide or an aluminide. The model also missed our pass mark on published processes for Co, Cu, Ni, Pt, W and four nitrides, with no silicide or aluminide among them. They were listed beforehand, but the model was then changed after runs on closely related cycles, and a few weren't calculated. In rev-vdW-DF2 it grew the metal in 13 of 15 that did (7 if every adsorbate crowds every other, and 4 in RPBE), though two of those were only a Cu precursor's own decomposition. The count stayed at 13 until more of nitrogen's steps were added, which made it 14, but that came after these results had been seen, so the gain is no test. It grew the metal in just 2 of 12 more that had been set aside as poorer tests. It grew a conducting nitride in 2 of 10 that did, and only from 450 °C. Of 28 that gave an oxide, another nitride or nothing, it wrongly grew the conductor in 11 (4 with that crowding), and nothing in 14. With O₂ or O₃ as the only co-reactant, all 12 processes of Co, Cu, Ni and W really gave oxides, but it gave the metal in 7. It was off by a mean 122 K (23% of the absolute temperature; +89 K with its sign) in 11 lowest reported temperatures of growth, most of all on the nitrides, against 79 K for guessing their median. In 11 temperatures of decomposition, many only bounds and none on Cu or Ni, it was off by 264 K (51%; +264 K), or 135 K (26%; +84 K) with graphite, against 66 K. Those figures count as 650 °C the 2 that didn't grow below that, and the 7 that didn't decompose (1 with graphite)."], "members": [{"member": "C49-TiSi₂(021)", "note": "None up to 923 K in RPBE. Perhaps lower in rev-vdW-DF2, r²SCAN+rVV10 and optB88-vdW. With shared crowding, none. The precursor's carbon has no sink in the model's main runs, so any that stays shuts the face, and limits the growth by assumption. A lack of deposition by the precursor alone, or a window's upper end, is therefore no sign that it's stable. In the other limit, if its carbon can also become graphite with no barrier, which may be too easy, the precursor alone first goes on depositing at 575 °C in rev-vdW-DF2. Only bare C atoms and chains become graphite, so any other fragments can jam the face, and delay that by over 100 K.", "rev-vdW-DF2": 323.0, "r²SCAN+rVV10": 323.0, "optB88-vdW": 323.0}, {"member": "C54-TiSi₂(111)", "note": "None up to 923 K in RPBE. With shared crowding, 423 K. The precursor's carbon has no sink in the model's main runs, so any that stays shuts the face, and limits the growth by assumption. A lack of deposition by the precursor alone, or a window's upper end, is therefore no sign that it's stable. In the other limit, if its carbon can also become graphite with no barrier, which may be too easy, the precursor alone first goes on depositing at 575 °C in rev-vdW-DF2. Only bare C atoms and chains become graphite, so any other fragments can jam the face, and delay that by over 100 K.", "rev-vdW-DF2": 398.0, "r²SCAN+rVV10": 423.0, "optB88-vdW": 423.0}, {"member": "C54-TiSi₂(131)", "note": "None up to 923 K in RPBE. Perhaps lower in rev-vdW-DF2, r²SCAN+rVV10 and optB88-vdW. As the precursor lands, a ligand already lets go of much of its hold on the metal, so its binding includes that, and its first barriers aren't those of the whole molecule. Whether a search finds such a form is partly chance, and can make similar precursors' binding differ by over 2 eV. The precursor's carbon has no sink in the model's main runs, so any that stays shuts the face, and limits the growth by assumption. A lack of deposition by the precursor alone, or a window's upper end, is therefore no sign that it's stable. In the other limit, if its carbon can also become graphite with no barrier, which may be too easy, the precursor alone first goes on depositing at 400 °C in rev-vdW-DF2. Only bare C atoms and chains become graphite, so any other fragments can jam the face, and delay that by over 100 K. Near or below the simulated amounts of N*, DFT's layers rebuild the face or react, so their saturation is unsure, and a real face may go on reacting.", "rev-vdW-DF2": 323.0, "r²SCAN+rVV10": 323.0, "optB88-vdW": 323.0}, {"member": "TiSi(210)", "note": "None up to 923 K in RPBE. Perhaps lower in rev-vdW-DF2, r²SCAN+rVV10 and optB88-vdW. The precursor's carbon has no sink in the model's main runs, so any that stays shuts the face, and limits the growth by assumption. A lack of deposition by the precursor alone, or a window's upper end, is therefore no sign that it's stable. In the other limit, if its carbon can also become graphite with no barrier, which may be too easy, the precursor alone first goes on depositing at 400 °C in rev-vdW-DF2. Only bare C atoms and chains become graphite, so any other fragments can jam the face, and delay that by over 100 K.", "rev-vdW-DF2": 323.0, "r²SCAN+rVV10": 323.0, "optB88-vdW": 323.0}], "agreement": {"margin": 25.0, "all methods": {"on_each_member's_sign": {"agree": 4, "disagree": 0}, "on_each_pair's_order": {"agree": 3, "disagree": 0, "too_close_to_tell": 3}}, "r²SCAN+rVV10 against rev-vdW-DF2": {"on_each_member's_sign": {"agree": 4, "disagree": 0}, "on_each_pair's_order": {"agree": 3, "disagree": 0, "too_close_to_tell": 3}, "mean_difference": 6.25, "mean_absolute_difference_as_percent_of_the_mean_size": 1.8, "mean_absolute_difference_in_changes_between_members_as_percent_of_their_mean_size": 33.3}, "optB88-vdW against rev-vdW-DF2": {"on_each_member's_sign": {"agree": 4, "disagree": 0}, "on_each_pair's_order": {"agree": 3, "disagree": 0, "too_close_to_tell": 3}, "mean_difference": 6.25, "mean_absolute_difference_as_percent_of_the_mean_size": 1.8, "mean_absolute_difference_in_changes_between_members_as_percent_of_their_mean_size": 33.3}}}, {"quantity": "the lowest temperature at which the precursor by itself goes on depositing if its carbon can also become graphite with no barrier, in K", "methods_and_checks": ["Our own mean-field simulations of thermal ALD on one face of the film, every 25 °C from 50 to 650 °C, with rate constants from plane-wave DFT: rev-vdW-DF2's structures and vibrations, and each functional's single points. Doses are 10 Pa of the precursor for 2 s and 100 Pa of each co-reactant for 10 s. optB88-vdW is close kin to rev-vdW-DF2, and RPBE has no dispersion, which can give a molecule a false barrier to landing. The model has only the film's own surface and buries free carbon only where a quantity says so, so it can miss the decomposition that ends a real window. It assumes that by-products never return, so that an uphill cycle can run, that a dose of Si or B limits itself, and that just one layer of a compound film can react in a cycle, and mixes freely. It also assumes that H and a co-reactant's own species don't crowd the precursor's, though in DFT's layers they do. Many windows rest on that, so a note gives rev-vdW-DF2's value with shared crowding where it differs. Each cycle has its own list of steps, whose choice can change a carbon-bearing precursor's growth hundreds of times, and decide whether there is any. A full layer can jam, since a step's products need their whole size in it, which can give a false lack of growth. Growth can be very sensitive to those sizes: making one residue 7% smaller cut one cycle's a hundredfold, and giving fragments that differ only in H their own sizes, in place of one, moved some onsets by over 200 K, in several functionals alike. Growth counts as the film's where it's near its composition, the precursor doesn't go on depositing with its residues, and no one foreign solid stays favoured, with over one atom a nm² of its foreign elements on the face, through all the doses (in unlimited growth, the precursor's) of the last cycle, or of most of the last ones where they swing. One usually is after some dose, so a real film may be impure. Growth doesn't count as self-limited where a longer dose of the precursor, or of a co-reactant with Al or Zn, was found to raise the deposit steeply, to several layers. All four functionals put every checked deposition from a halide, a carbonyl or RuO4 too far uphill, by about half of its enthalpy's mean size, so a lack of growth, or etching, may be false even where they agree. This model missed our pass mark against published processes (70% of each outcome right, and temperatures within 50 K, better than guessing their median and 75% in order). So did an earlier version, whose cases guided its changes. It ran at its own doses, on flat faces, and is fitted to no case, but wasn't built blind to any. Growth counted, self-limited or not, at any temperature that the paper tried, unless one foreign solid stayed favoured. The figures are rev-vdW-DF2's. Its new cases are too few for a pass. Of 6 processes that grew the metal, it grew it in 3, but all of those are just old cases with one more dose. In 6 that grew an oxide or a nitride, it grew no metal, but nothing else either. For 7 precursors, its temperatures of decomposition were a mean 219 K from the published ones (42% of the absolute temperature; +162 K with its sign), or 120 K (23%; +40 K) if their carbon can become graphite, against 85 K for guessing their median. Many of the published ones are only upper bounds, and one is disputed. On the old cases, which are no test of the changes, it grew the metal in 19 of the 24 that did (RPBE in 4, and rev-vdW-DF2 in 2 if every adsorbate crowds every other), and wrongly in 3 of the 11 that didn't. It was off by 78 K (16%; +58 K) in 18 lowest reported temperatures of growth, against 47 K for guessing, and by 267 K (50%; +255 K) in 8 of decomposition, or 126 K (24%; +37 K) with graphite, against 86 K. Temperatures outside 50 to 650 °C count as those ends, and without graphite 9 of the 15 precursors didn't decompose below 650 °C. Most of the processes that grew the metal burn the ligands of Ru, Rh or Ir, and none confirms the model's growth from a chloride, or of a silicide or an aluminide. The model also missed our pass mark on published processes for Co, Cu, Ni, Pt, W and four nitrides, with no silicide or aluminide among them. They were listed beforehand, but the model was then changed after runs on closely related cycles, and a few weren't calculated. In rev-vdW-DF2 it grew the metal in 13 of 15 that did (7 if every adsorbate crowds every other, and 4 in RPBE), though two of those were only a Cu precursor's own decomposition. The count stayed at 13 until more of nitrogen's steps were added, which made it 14, but that came after these results had been seen, so the gain is no test. It grew the metal in just 2 of 12 more that had been set aside as poorer tests. It grew a conducting nitride in 2 of 10 that did, and only from 450 °C. Of 28 that gave an oxide, another nitride or nothing, it wrongly grew the conductor in 11 (4 with that crowding), and nothing in 14. With O₂ or O₃ as the only co-reactant, all 12 processes of Co, Cu, Ni and W really gave oxides, but it gave the metal in 7. It was off by a mean 122 K (23% of the absolute temperature; +89 K with its sign) in 11 lowest reported temperatures of growth, most of all on the nitrides, against 79 K for guessing their median. In 11 temperatures of decomposition, many only bounds and none on Cu or Ni, it was off by 264 K (51%; +264 K), or 135 K (26%; +84 K) with graphite, against 66 K. Those figures count as 650 °C the 2 that didn't grow below that, and the 7 that didn't decompose (1 with graphite)."], "members": [{"member": "C49-TiSi₂(021)", "note": "No temperature can be given in RPBE. With shared crowding, none. The precursor's carbon has no sink in the model's main runs, so any that stays shuts the face, and limits the growth by assumption. A lack of deposition by the precursor alone, or a window's upper end, is therefore no sign that it's stable. In the other limit, if its carbon can also become graphite with no barrier, which may be too easy, the precursor alone first goes on depositing at 575 °C in rev-vdW-DF2. Only bare C atoms and chains become graphite, so any other fragments can jam the face, and delay that by over 100 K.", "rev-vdW-DF2": 848.0, "r²SCAN+rVV10": 923.0, "optB88-vdW": 848.0}, {"member": "C54-TiSi₂(111)", "note": "No temperature can be given in RPBE. With shared crowding, none. The precursor's carbon has no sink in the model's main runs, so any that stays shuts the face, and limits the growth by assumption. A lack of deposition by the precursor alone, or a window's upper end, is therefore no sign that it's stable. In the other limit, if its carbon can also become graphite with no barrier, which may be too easy, the precursor alone first goes on depositing at 575 °C in rev-vdW-DF2. Only bare C atoms and chains become graphite, so any other fragments can jam the face, and delay that by over 100 K.", "rev-vdW-DF2": 848.0, "r²SCAN+rVV10": 773.0, "optB88-vdW": 723.0}, {"member": "C54-TiSi₂(131)", "note": "No temperature can be given in RPBE. As the precursor lands, a ligand already lets go of much of its hold on the metal, so its binding includes that, and its first barriers aren't those of the whole molecule. Whether a search finds such a form is partly chance, and can make similar precursors' binding differ by over 2 eV. The precursor's carbon has no sink in the model's main runs, so any that stays shuts the face, and limits the growth by assumption. A lack of deposition by the precursor alone, or a window's upper end, is therefore no sign that it's stable. In the other limit, if its carbon can also become graphite with no barrier, which may be too easy, the precursor alone first goes on depositing at 400 °C in rev-vdW-DF2. Only bare C atoms and chains become graphite, so any other fragments can jam the face, and delay that by over 100 K. Near or below the simulated amounts of N*, DFT's layers rebuild the face or react, so their saturation is unsure, and a real face may go on reacting.", "rev-vdW-DF2": 673.0, "r²SCAN+rVV10": 898.0, "optB88-vdW": 648.0}, {"member": "TiSi(210)", "note": "No temperature can be given in RPBE. With shared crowding, 648 K. The precursor's carbon has no sink in the model's main runs, so any that stays shuts the face, and limits the growth by assumption. A lack of deposition by the precursor alone, or a window's upper end, is therefore no sign that it's stable. In the other limit, if its carbon can also become graphite with no barrier, which may be too easy, the precursor alone first goes on depositing at 400 °C in rev-vdW-DF2. Only bare C atoms and chains become graphite, so any other fragments can jam the face, and delay that by over 100 K.", "rev-vdW-DF2": 673.0, "r²SCAN+rVV10": 873.0, "optB88-vdW": 548.0}], "agreement": {"margin": 25.0, "all methods": {"on_each_member's_sign": {"agree": 4, "disagree": 0}, "on_each_pair's_order": {"agree": 1, "disagree": 2, "too_close_to_tell": 3}}, "r²SCAN+rVV10 against rev-vdW-DF2": {"on_each_member's_sign": {"agree": 4, "disagree": 0}, "on_each_pair's_order": {"agree": 1, "disagree": 2, "too_close_to_tell": 3}, "mean_difference": 106.0, "mean_absolute_difference_as_percent_of_the_mean_size": 18.9, "mean_absolute_difference_in_changes_between_members_as_percent_of_their_mean_size": 146.4}, "optB88-vdW against rev-vdW-DF2": {"on_each_member's_sign": {"agree": 4, "disagree": 0}, "on_each_pair's_order": {"agree": 4, "disagree": 0, "too_close_to_tell": 2}, "mean_difference": -68.8, "mean_absolute_difference_as_percent_of_the_mean_size": 9.0, "mean_absolute_difference_in_changes_between_members_as_percent_of_their_mean_size": 67.9}}}, {"quantity": "the width of the film's window of self-limited growth up to 400 °C, in K (25 for each temperature in it)", "methods_and_checks": ["Our own mean-field simulations of thermal ALD on one face of the film, every 25 °C from 50 to 650 °C, with rate constants from plane-wave DFT: rev-vdW-DF2's structures and vibrations, and each functional's single points. Doses are 10 Pa of the precursor for 2 s and 100 Pa of each co-reactant for 10 s. optB88-vdW is close kin to rev-vdW-DF2, and RPBE has no dispersion, which can give a molecule a false barrier to landing. The model has only the film's own surface and buries free carbon only where a quantity says so, so it can miss the decomposition that ends a real window. It assumes that by-products never return, so that an uphill cycle can run, that a dose of Si or B limits itself, and that just one layer of a compound film can react in a cycle, and mixes freely. It also assumes that H and a co-reactant's own species don't crowd the precursor's, though in DFT's layers they do. Many windows rest on that, so a note gives rev-vdW-DF2's value with shared crowding where it differs. Each cycle has its own list of steps, whose choice can change a carbon-bearing precursor's growth hundreds of times, and decide whether there is any. A full layer can jam, since a step's products need their whole size in it, which can give a false lack of growth. Growth can be very sensitive to those sizes: making one residue 7% smaller cut one cycle's a hundredfold, and giving fragments that differ only in H their own sizes, in place of one, moved some onsets by over 200 K, in several functionals alike. Growth counts as the film's where it's near its composition, the precursor doesn't go on depositing with its residues, and no one foreign solid stays favoured, with over one atom a nm² of its foreign elements on the face, through all the doses (in unlimited growth, the precursor's) of the last cycle, or of most of the last ones where they swing. One usually is after some dose, so a real film may be impure. Growth doesn't count as self-limited where a longer dose of the precursor, or of a co-reactant with Al or Zn, was found to raise the deposit steeply, to several layers. All four functionals put every checked deposition from a halide, a carbonyl or RuO4 too far uphill, by about half of its enthalpy's mean size, so a lack of growth, or etching, may be false even where they agree. This model missed our pass mark against published processes (70% of each outcome right, and temperatures within 50 K, better than guessing their median and 75% in order). So did an earlier version, whose cases guided its changes. It ran at its own doses, on flat faces, and is fitted to no case, but wasn't built blind to any. Growth counted, self-limited or not, at any temperature that the paper tried, unless one foreign solid stayed favoured. The figures are rev-vdW-DF2's. Its new cases are too few for a pass. Of 6 processes that grew the metal, it grew it in 3, but all of those are just old cases with one more dose. In 6 that grew an oxide or a nitride, it grew no metal, but nothing else either. For 7 precursors, its temperatures of decomposition were a mean 219 K from the published ones (42% of the absolute temperature; +162 K with its sign), or 120 K (23%; +40 K) if their carbon can become graphite, against 85 K for guessing their median. Many of the published ones are only upper bounds, and one is disputed. On the old cases, which are no test of the changes, it grew the metal in 19 of the 24 that did (RPBE in 4, and rev-vdW-DF2 in 2 if every adsorbate crowds every other), and wrongly in 3 of the 11 that didn't. It was off by 78 K (16%; +58 K) in 18 lowest reported temperatures of growth, against 47 K for guessing, and by 267 K (50%; +255 K) in 8 of decomposition, or 126 K (24%; +37 K) with graphite, against 86 K. Temperatures outside 50 to 650 °C count as those ends, and without graphite 9 of the 15 precursors didn't decompose below 650 °C. Most of the processes that grew the metal burn the ligands of Ru, Rh or Ir, and none confirms the model's growth from a chloride, or of a silicide or an aluminide. The model also missed our pass mark on published processes for Co, Cu, Ni, Pt, W and four nitrides, with no silicide or aluminide among them. They were listed beforehand, but the model was then changed after runs on closely related cycles, and a few weren't calculated. In rev-vdW-DF2 it grew the metal in 13 of 15 that did (7 if every adsorbate crowds every other, and 4 in RPBE), though two of those were only a Cu precursor's own decomposition. The count stayed at 13 until more of nitrogen's steps were added, which made it 14, but that came after these results had been seen, so the gain is no test. It grew the metal in just 2 of 12 more that had been set aside as poorer tests. It grew a conducting nitride in 2 of 10 that did, and only from 450 °C. Of 28 that gave an oxide, another nitride or nothing, it wrongly grew the conductor in 11 (4 with that crowding), and nothing in 14. With O₂ or O₃ as the only co-reactant, all 12 processes of Co, Cu, Ni and W really gave oxides, but it gave the metal in 7. It was off by a mean 122 K (23% of the absolute temperature; +89 K with its sign) in 11 lowest reported temperatures of growth, most of all on the nitrides, against 79 K for guessing their median. In 11 temperatures of decomposition, many only bounds and none on Cu or Ni, it was off by 264 K (51%; +264 K), or 135 K (26%; +84 K) with graphite, against 66 K. Those figures count as 650 °C the 2 that didn't grow below that, and the 7 that didn't decompose (1 with graphite)."], "members": [{"member": "C49-TiSi₂(021)", "note": "The precursor's carbon has no sink in the model's main runs, so any that stays shuts the face, and limits the growth by assumption. A lack of deposition by the precursor alone, or a window's upper end, is therefore no sign that it's stable. In the other limit, if its carbon can also become graphite with no barrier, which may be too easy, the precursor alone first goes on depositing at 575 °C in rev-vdW-DF2. Only bare C atoms and chains become graphite, so any other fragments can jam the face, and delay that by over 100 K. Up to 400 °C the film is etched as TiCl4 in only some functionals (325 to 400 °C in rev-vdW-DF2; 375 to 400 °C in optB88-vdW), so that may be their error.", "rev-vdW-DF2": 0.0, "r²SCAN+rVV10": 0.0, "optB88-vdW": 0.0, "RPBE": 0.0}, {"member": "C54-TiSi₂(111)", "note": "The precursor's carbon has no sink in the model's main runs, so any that stays shuts the face, and limits the growth by assumption. A lack of deposition by the precursor alone, or a window's upper end, is therefore no sign that it's stable. In the other limit, if its carbon can also become graphite with no barrier, which may be too easy, the precursor alone first goes on depositing at 575 °C in rev-vdW-DF2. Only bare C atoms and chains become graphite, so any other fragments can jam the face, and delay that by over 100 K. In rev-vdW-DF2 at 100 to 400 °C a dose converts or removes nearly all of the main solid in the one layer within reach, so with a deeper reach it might go on. Near or below the simulated amounts of Cl* and Si*, DFT's layers rebuild the face or react, so their saturation is unsure, and a real face may go on reacting.", "rev-vdW-DF2": 0.0, "r²SCAN+rVV10": 0.0, "optB88-vdW": 0.0, "RPBE": 0.0}, {"member": "C54-TiSi₂(131)", "note": "As the precursor lands, a ligand already lets go of much of its hold on the metal, so its binding includes that, and its first barriers aren't those of the whole molecule. Whether a search finds such a form is partly chance, and can make similar precursors' binding differ by over 2 eV. The precursor's carbon has no sink in the model's main runs, so any that stays shuts the face, and limits the growth by assumption. A lack of deposition by the precursor alone, or a window's upper end, is therefore no sign that it's stable. In the other limit, if its carbon can also become graphite with no barrier, which may be too easy, the precursor alone first goes on depositing at 400 °C in rev-vdW-DF2. Only bare C atoms and chains become graphite, so any other fragments can jam the face, and delay that by over 100 K. Up to 400 °C the film is etched as TiCl4 in only some functionals (350 to 400 °C in rev-vdW-DF2; 300 to 400 °C in optB88-vdW), so that may be their error. Near or below the simulated amounts of N*, DFT's layers rebuild the face or react, so their saturation is unsure, and a real face may go on reacting.", "rev-vdW-DF2": 0.0, "r²SCAN+rVV10": 0.0, "optB88-vdW": 0.0, "RPBE": 0.0}, {"member": "TiSi(210)", "note": "The precursor's carbon has no sink in the model's main runs, so any that stays shuts the face, and limits the growth by assumption. A lack of deposition by the precursor alone, or a window's upper end, is therefore no sign that it's stable. In the other limit, if its carbon can also become graphite with no barrier, which may be too easy, the precursor alone first goes on depositing at 400 °C in rev-vdW-DF2. Only bare C atoms and chains become graphite, so any other fragments can jam the face, and delay that by over 100 K. Up to 400 °C the film is etched as TiCl4 in only some functionals (300 to 400 °C in rev-vdW-DF2; 275 to 400 °C in optB88-vdW; 350 to 400 °C in RPBE), so that may be their error.", "rev-vdW-DF2": 0.0, "r²SCAN+rVV10": 0.0, "optB88-vdW": 0.0, "RPBE": 0.0}], "agreement": {"margin": 25.0, "all methods but RPBE": {"on_each_member's_sign": {"agree": 0, "disagree": 0, "too_close_to_tell": 4}, "on_each_pair's_order": {"agree": 0, "disagree": 0, "too_close_to_tell": 6}}, "all methods": {"on_each_member's_sign": {"agree": 0, "disagree": 0, "too_close_to_tell": 4}, "on_each_pair's_order": {"agree": 0, "disagree": 0, "too_close_to_tell": 6}}, "r²SCAN+rVV10 against rev-vdW-DF2": {"on_each_member's_sign": {"agree": 0, "disagree": 0, "too_close_to_tell": 4}, "on_each_pair's_order": {"agree": 0, "disagree": 0, "too_close_to_tell": 6}, "mean_difference": 0.0, "mean_absolute_difference_as_percent_of_the_mean_size": null, "mean_absolute_difference_in_changes_between_members_as_percent_of_their_mean_size": null}, "optB88-vdW against rev-vdW-DF2": {"on_each_member's_sign": {"agree": 0, "disagree": 0, "too_close_to_tell": 4}, "on_each_pair's_order": {"agree": 0, "disagree": 0, "too_close_to_tell": 6}, "mean_difference": 0.0, "mean_absolute_difference_as_percent_of_the_mean_size": null, "mean_absolute_difference_in_changes_between_members_as_percent_of_their_mean_size": null}, "RPBE against rev-vdW-DF2": {"on_each_member's_sign": {"agree": 0, "disagree": 0, "too_close_to_tell": 4}, "on_each_pair's_order": {"agree": 0, "disagree": 0, "too_close_to_tell": 6}, "mean_difference": 0.0, "mean_absolute_difference_as_percent_of_the_mean_size": null, "mean_absolute_difference_in_changes_between_members_as_percent_of_their_mean_size": null}}}]}